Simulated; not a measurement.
{"property": "ideal shear strength", "host": "ZnS", "host_structure": "zinc-blende", "load": "shear on (1 1 1) along [1 -1 0]", "series": ["Ideal strengths of zinc-blende ZnS", "The ideal strength of zinc-blende crystals in shear on (1 1 1) along [1 -1 0]"], "definition": "The crystal's (1 1 1) planes, whose normal is z, are sheared evenly towards [1 -1 0], which is x, with its atoms and the other five stresses relaxed. The ideal strength is the first peak of the true stress against the engineering strain, along a path that keeps the cell's periodicity and the symmetry that the load leaves. It is an upper bound for a crystal with no defects, and real ones usually fail far below it.", "method": "r²SCAN, PBEsol and RPBE each relaxed the crystal and followed its own path, in VASP 6.6.1 (a patched build), in a cell of 2 atoms with 5,832 k-points and Gaussian smearing of 0.1 eV. All values are from plane waves to 600 eV and the PAW datasets Zn_GW and S_h. Stresses were corrected for the basis's Pulay stress. An optimiser of ours relaxed whatever the load's symmetry leaves free, until what was left should change the stress by about 1% or 0.02 GPa, though a point, even the peak, can be some 6% high where the crystal is about to give way. The highest point was then nudged, within that symmetry, and relaxed again more tightly. A fall of under 2% or 0.03 GPa isn't counted as a peak. The peak is the highest calculated point, so its strain can be off by half a step, and its stress can be about 2% low. HSE06 is a single point at r²SCAN's peak, on 125 k-points. Its stress is the slope of its energy along that path, with r²SCAN's change to the finer mesh added, so it only estimates its own peak. The runs had no spin. r²SCAN's path was tested near its highest stress, and further back if it was unstable there. The test took the phonons by finite displacements (Phonopy), at the 16 wavevectors of a supercell of 32 atoms with 72 k-points, and long waves in every direction from the elastic constants under that stress. It misses instabilities at other wavevectors, and any that has healed by that strain. Wavevectors are in the conventional cell's reciprocal vectors. Gaps are those on the k-mesh. There is no spin–orbit coupling, zero-point motion or temperature.", "known_errors": "On the cases calculated so far, the main method missed its check against published measurements, most of them taken from abstracts or at second hand: a crystal's lowest limit in shear differed from the stress at an indenter's first pop-in by 38% (1.9 GPa) at the median of 22 crystals, and was the higher in 12, and the order was right in 83% of the pairs whose measurements differ by over 30%. In a sample of cases, a finer k-mesh with less smearing moved most peaks by under 1%, but several metals' by up to 7%. Where a curve pauses, the mesh can also decide whether that pause counts as the first peak, and so change the value severalfold. Single points in a second code, our DFT code, on the same structures gave most peak stresses within 2%, and all over 1 GPa within 6%. Where PBEsol's peak was estimated in the same way as HSE06's, as a test, it missed that functional's own by 1% at the median, but by over 10% in a few cases.", "peak_stress_GPa": {"r2SCAN": 6.13, "PBEsol": 5.72, "RPBE": 5.73, "HSE06": 6.14}, "agreement": "The methods span 0.42 GPa, or 7% of their mean size.", "strain_at_the_peak_percent": {"r2SCAN": 38.5, "PBEsol": 38.5, "RPBE": 38.5}, "how_the_path_ends": {"r2SCAN, PBEsol and RPBE": "The stress passes through a smooth peak."}, "earlier_instability": "In r²SCAN no tested phonon or long wave is clearly unstable at a strain of 35.0%, where the stress is 98% of its highest.", "peak_stress_over_modulus_under_this_load_r2SCAN": 0.228, "unstrained_crystal": {"space_group": "F-43m (216)", "conventional_cell_to_which_the_indices_refer": {"r2SCAN": {"a_ang": 5.393}, "PBEsol": {"a_ang": 5.36}, "RPBE": {"a_ang": 5.513}}, "modulus_under_this_load_from_the_elastic_constants_r2SCAN_GPa": 26.9, "the_same_from_a_parabola_through_the_path's_first_three_points_r2SCAN_GPa": 26.6, "structure_r2SCAN": {"cell_ang": [[-1.907, -1.101, 3.114], [1.907, -1.101, 3.114], [0.0, 2.202, 3.114]], "atoms_ang": ["Zn 0.000 0.000 0.000", "S 0.000 0.000 2.335"]}}, "path_r2SCAN": {"columns": ["strain_percent", "stress_GPa", "energy_meV_per_atom", "volume_change_percent", "strain_along_z_percent", "the_Zn–S_bond_that_stretches_most_ang", "gap_eV"], "rows": ["0.0 | 0.0 | 0.0 | 0.0 | 0.0 | 2.335 | 2.69", "1.4 | 0.37 | 0.3 | 0.0 | 0.0 | 2.335 | 2.66", "3.5 | 0.93 | 2.0 | -0.1 | 0.0 | 2.336 | 2.61", "7.0 | 1.83 | 8.0 | -0.2 | 0.0 | 2.339 | 2.54", "10.5 | 2.66 | 17.8 | -0.3 | 0.0 | 2.343 | 2.47", "14.0 | 3.42 | 31.1 | -0.6 | -0.1 | 2.35 | 2.4", "17.5 | 4.06 | 47.7 | -0.9 | -0.2 | 2.357 | 2.34", "21.0 | 4.6 | 67.2 | -1.4 | -0.3 | 2.367 | 2.29", "24.5 | 5.07 | 89.1 | -2.0 | -0.6 | 2.378 | 2.25", "28.0 | 5.45 | 113.1 | -2.6 | -0.9 | 2.39 | 2.06", "31.5 | 5.76 | 138.8 | -3.4 | -1.2 | 2.404 | 1.82", "35.0 | 5.99 | 165.8 | -4.2 | -1.6 | 2.42 | 1.59", "38.5 | 6.13 | 192.9 | -5.0 | -1.8 | 2.438 | 1.37", "42.0 | 6.03 | 219.6 | -5.8 | -2.0 | 2.457 | 1.17", "45.5 | 5.4 | 244.2 | -6.8 | -2.3 | 2.477 | 0.98"]}, "tests_of_stability_r2SCAN": {"columns": ["strain_percent", "lowest_phonon", "stiffness_of_the_softest_long_wave_GPa"], "rows": ["35.0 | 1.87 THz at q = (0, 0.5, -0.5) | 3.5"]}, "path_PBEsol_strain_percent_and_stress_GPa": "0.0 0.0; 1.4 0.36; 3.5 0.91; 7.0 1.78; 10.5 2.6; 14.0 3.33; 17.5 3.97; 21.0 4.5; 24.5 4.94; 28.0 5.28; 31.5 5.54; 35.0 5.72; 38.5 5.72; 40.2 5.66; 42.0 5.5", "path_RPBE_strain_percent_and_stress_GPa": "0.0 0.0; 1.4 0.34; 3.5 0.85; 7.0 1.68; 10.5 2.46; 14.0 3.17; 17.5 3.8; 21.0 4.34; 24.5 4.78; 28.0 5.15; 31.5 5.44; 35.0 5.65; 38.5 5.73; 42.0 5.65; 45.5 5.27", "at_the_highest_stress_r2SCAN": {"space_group": "P1 (1)", "stresses_xx_yy_zz_yz_xz_xy_GPa_tension_positive": [-0.01, -0.01, 0.02, 0.0, 6.13, 0.0], "bonds_in_the_cell_with_their_lengths_unstrained_and_here_ang": ["1 Zn–S: 2.34 to 2.44", "1 Zn–S: 2.34 to 2.42", "2 Zn–S: 2.34 to 2.32"], "structure": {"cell_ang": [[-0.722, -1.625, 3.057], [2.873, -1.625, 3.057], [1.445, 1.764, 3.057]], "atoms_ang": ["Zn -0.055 -0.013 0.050", "S 0.954 -0.359 2.243"]}}, "gaps_there_on_HSE06's_mesh_eV": {"HSE06": 2.39, "r2SCAN": 1.7}, "run_times": ["r²SCAN relaxation of the crystal, in VASP (2 atoms): 142 s on 16 vCPUs (AMD EPYC).", "r²SCAN relaxations along the path, in VASP, 8 runs (2 atoms): 1,219 to 1,944 s each on 16 vCPUs (AMD EPYC, Intel Xeon).", "HSE06 single point at the peak, in VASP (2 atoms): 369 s on 32 vCPUs (AMD EPYC).", "r²SCAN single point at the peak, in VASP (2 atoms): 40 s on 16 vCPUs (AMD EPYC).", "r²SCAN phonons and stiffness of the unstrained crystal, in VASP (32 atoms): 3,180 s on 32 vCPUs (AMD EPYC).", "r²SCAN phonons and stiffness of the strained crystal, in VASP (32 atoms): 16,297 s on 32 vCPUs (AMD EPYC).", "PBEsol relaxation of the crystal, in VASP (2 atoms): 24 s on 16 vCPUs (AMD EPYC).", "PBEsol relaxations along the path, in VASP, 2 runs (2 atoms): 901 to 1,326 s each on 16 vCPUs (AMD EPYC, Intel Xeon).", "RPBE relaxation of the crystal, in VASP (2 atoms): 23 s on 16 vCPUs (AMD EPYC).", "RPBE relaxations along the path, in VASP, 3 runs (2 atoms): 623 to 1,319 s each on 16 vCPUs (AMD EPYC, Intel Xeon)."]}